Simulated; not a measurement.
{"formula": "Hf2NiCu3", "space_group": "P4mm", "property": "Bader charges", "method": {"name": "r²SCAN, with Bader's analysis of the density", "program": "our DFT code", "known_error": "In our tests on over 100 crystals, our DFT code's and VASP's mean charges of an element differed by 0.01 e in the median, and by about 0.3 e at most, in perchlorates, where our DFT code's match a calculation with all the electrons."}, "notes": ["Sites are numbered by element in the order of the structure's list, and are given only where an element's atoms differ by 0.05 e or more.", "A Bader charge is not an oxidation state: in a salt it's usually smaller, and in an alloy it also counts how the atoms share the space.", "Our own script averages the atoms' charges, and gives any maximum of the density on a bond between two like atoms of a non-metal or metalloid to those atoms.", "Electrons between the atoms, as in an electride, count as an atom's unless the density has a maximum there.", "The values leave out spin–orbit coupling."], "caution": "The crystal's structure or ground state is in some doubt; see the notes after the results.", "structure": {"cell": {"a": 3.269, "c": 8.199}, "sites": [["Hf", "1a", 0, 0, 0], ["Hf", "1b", 0.5, 0.5, 0.4884], ["Ni", "1a", 0, 0, 0.3285], ["Cu", "1a", 0, 0, 0.6702], ["Cu", "1b", 0.5, 0.5, 0.17], ["Cu", "1b", 0.5, 0.5, 0.82]], "relaxed_in": "r²SCAN", "starting_structure": "a guess, made by putting other elements into a known structure and scaling its cell"}, "values": {"mean_charges_e": {"Hf": 1.49, "Ni": -0.88, "Cu": -0.7}, "charges_of_unlike_sites_e": {"Hf1": 1.45, "Hf2": 1.53, "Cu1": -0.67, "Cu2": -0.72, "Cu3": -0.71}, "mean_basin_volumes_Å3": {"Hf": 13.7, "Ni": 15.2, "Cu": 15.0}}, "ground_state": {"method": "r²SCAN", "program": "our DFT code", "energy_above_hull_meV_per_atom": 44, "magnetic_order": "ferromagnetic", "kind_of_order_is_decided_in_this_method": false}, "notes_on_the_results": {"notes": ["The remaining notes are on the crystal's structure and ground state.", "The magnetic order is undecided, since a rougher run with opposed spins, which are slight within the atomic spheres, ended near or below parallel spins and wasn't followed up. DFT often gives a metal weak moments that the real one lacks, so this one's may not be real."]}, "run_times": {"this_property": ["Our DFT code, r²SCAN single point with Bader charges (6 atoms, 968 k-points, spin-polarised): 98 s on 4 vCPUs (AMD EPYC)."]}}